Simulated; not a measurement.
{"series": "Adsorption of AlCl3 on GaN(10-10)", "what_changes": "how the surface is ended", "about": "These values are gathered from the members' own records, and the series may have further members that aren't given here. A pair of members is compared in the methods that have both. The methods disagree on it if two put it in opposite orders, each by more than any stated margin, and it's otherwise too close to tell if one is within that margin. Signs are counted likewise. A percentage is null where the mean size is within the margin. Agreement between methods doesn't show that they're right.", "quantities": [{"quantity": "adsorption energy, in eV", "methods_and_checks": ["Plane-wave PAW DFT, with one adsorbate in a periodic slab's cell. A learned potential proposed the poses, r²SCAN+rVV10 relaxed the best, and the other functionals took its lowest structure, which they relaxed again on metals and left as it was elsewhere, so another form may be lower in them. Each value is for the lowest structure found in which the adsorbate stays whole, counted from the clean slab and the free adsorbate, and is negative for binding. A member that reacted in every start, or in effect in its lowest structure, is missing. Reactions weren't searched for and no barrier was calculated, so a member with no remark on a lower product may be only metastable too. Members can also differ in their cell, as each one's coverage shows, and unlike surfaces in their slab's thickness and in how fully they're ended."], "members": [{"member": "bare GaN(10-10)", "note": "1.0 per nm²; Al bonded to the surface's N at 2.02 Å; counted from the monomer, though its vapour can be largely dimers; the search also met a lower product of a reaction, at -3.55 eV in r²SCAN+rVV10; its class is unchecked against measurements", "r²SCAN+rVV10": -3.46, "rev-vdW-DF2": -3.12, "RPBE-D3": -3.06, "HSE06-D3": -3.75, "ωB97M-V": -3.59}, {"member": "GaN(10-10), with one F on each top Ga and one H on each top N", "note": "1.0 per nm²; Al bonded to the surface's F at 1.82 Å, hydrogen-bonded; counted from the monomer, though its vapour can be largely dimers; the search also met a lower product of a reaction, at -2.37 eV in r²SCAN+rVV10; its class is unchecked against measurements", "r²SCAN+rVV10": -1.68, "rev-vdW-DF2": -1.39, "RPBE-D3": -1.34, "HSE06-D3": -1.72, "ωB97M-V": -1.69}, {"member": "GaN(10-10), with one NH₂ on each top Ga and one H on each top N", "note": "1.0 per nm²; Al bonded to the surface's N at 1.95 Å, hydrogen-bonded; counted from the monomer, though its vapour can be largely dimers; its class is unchecked against measurements", "r²SCAN+rVV10": -2.82, "rev-vdW-DF2": -2.5, "RPBE-D3": -2.52, "HSE06-D3": -3.0, "ωB97M-V": -2.84}, {"member": "GaN(10-10), with one OH on each top Ga and one H on each top N", "note": "1.0 per nm²; Al bonded to the surface's O at 1.79 Å, hydrogen-bonded; counted from the monomer, though its vapour can be largely dimers; the search also met a lower product of a reaction, at -2.65 eV in r²SCAN+rVV10; its class is unchecked against measurements", "r²SCAN+rVV10": -2.43, "rev-vdW-DF2": -2.14, "RPBE-D3": -2.03, "HSE06-D3": -2.51, "ωB97M-V": -2.4}], "agreement": {"margin": 0.05, "all methods": {"on_each_member's_sign": {"agree": 4, "disagree": 0}, "on_each_pair's_order": {"agree": 6, "disagree": 0}}, "rev-vdW-DF2 against r²SCAN+rVV10": {"on_each_member's_sign": {"agree": 4, "disagree": 0}, "on_each_pair's_order": {"agree": 6, "disagree": 0}, "mean_difference": 0.31, "mean_absolute_difference_as_percent_of_the_mean_size": 11.9, "mean_absolute_difference_in_changes_between_members_as_percent_of_their_mean_size": 3.1}, "RPBE-D3 against r²SCAN+rVV10": {"on_each_member's_sign": {"agree": 4, "disagree": 0}, "on_each_pair's_order": {"agree": 6, "disagree": 0}, "mean_difference": 0.36, "mean_absolute_difference_as_percent_of_the_mean_size": 13.9, "mean_absolute_difference_in_changes_between_members_as_percent_of_their_mean_size": 6.3}, "HSE06-D3 against r²SCAN+rVV10": {"on_each_member's_sign": {"agree": 4, "disagree": 0}, "on_each_pair's_order": {"agree": 6, "disagree": 0}, "mean_difference": -0.147, "mean_absolute_difference_as_percent_of_the_mean_size": 5.7, "mean_absolute_difference_in_changes_between_members_as_percent_of_their_mean_size": 14.8}, "ωB97M-V against r²SCAN+rVV10": {"on_each_member's_sign": {"agree": 4, "disagree": 0}, "on_each_pair's_order": {"agree": 6, "disagree": 0}, "mean_difference": -0.0325, "mean_absolute_difference_as_percent_of_the_mean_size": 1.8, "mean_absolute_difference_in_changes_between_members_as_percent_of_their_mean_size": 8.6}}}]}